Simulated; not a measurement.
{"property": "segregation of a dopant, solute or vacancy to a planar fault", "host": "GaN", "host_structure": "wurtzite", "fault": "inversion domain boundary of the type IDB* on (1 0 -1 0)", "guest": "Ca on a site of Ga, at a charge of −1", "series": ["Guests on sites of Ga at the inversion domain boundary of the type IDB* on (1 0 -1 0) in wurtzite GaN"], "definition": "A segregation energy is that of the cell with the guest at a site, less that with it at the reference, 7.4 Å from the fault's middle. A negative one means that the fault binds the guest. The two elements change places across the boundary, and one side is shifted by c/2, so that as built no like atoms bond. The cell has a uniform background of opposite charge, and no free carriers. The record is for this charge alone, which needn't be the stable one.", "method": "r²SCAN in our DFT code, with plane waves and PAW, in a fixed periodic cell of 288 sites, in which the faults lie 17 Å apart and the guest 9.6 Å from its images. The learned potential PET-MAD, which knows no charge, relaxed 24 starts, with the guest or its neighbours pushed off each site. r²SCAN relaxed every atom, from each ideal site, shaken and without symmetry. The plane waves faded out smoothly about a cutoff of 510 eV, with Gaussian smearing of 0.01 eV, and energies are taken to zero width. The k-mesh was 2×2×1, shifted off Γ. Our DFT code's search for lower electronic states ran on each final structure, and included magnetic ones. HSE06 and PBEsol repeated the main sites as single points on r²SCAN's structures, at 480 and 480 eV. The structures were scaled by 1.000 for PBEsol, which brings the pure host to that functional's own volume. As one of a random few per cent, r²SCAN's single points were repeated in VASP 6.6.1, at 520 eV and from our DFT code's moments. There is no spin–orbit coupling, and no vibration or temperature. Neighbours are listed out to 2.37 Å, or to 1.22 times the nearest one's distance if that is more.", "known_errors": "No segregation energy has been checked against a measurement. Wider or longer cells moved ten guests' energies by 0.003 eV (3%) on average, and at most by 0.019. A search with about three times the starts, and harder shakes, changed one of 32 cases drawn at random by over 0.01 eV: an interstitial H, by 0.08. None of those guests had a lone pair.", "segregation_energy_on_the_site_nearest_the_fault's_middle_eV": {"r2SCAN": -0.197, "HSE06": -0.183, "PBEsol": -0.198, "r2SCAN in VASP": -0.209}, "agreement": "The methods agree on the sign. They span 0.026, or 13% of their mean size.", "sites": [{"height_ang": -0.98, "segregation_energy_eV": {"r2SCAN": -0.197, "HSE06": -0.183, "PBEsol": -0.198, "r2SCAN in VASP": -0.209}, "r2SCAN": {"without_the_guest": {"neighbours_ang": "2 N at 1.928, 1 N at 1.948, 1 N at 1.982", "bader_charge_e": 1.67}, "neighbours_ang": "2 N at 2.197, 1 N at 2.215, 1 N at 2.346", "move_off_the_site_ang": 0.23, "bader_charge_e": 1.44, "gap_on_a_mesh_that_misses_the_band_edges_eV": 2.64}}, {"height_ang": -1.85, "segregation_energy_eV": {"r2SCAN": 0.184, "HSE06": 0.186, "PBEsol": 0.169, "r2SCAN in VASP": 0.213}, "r2SCAN": {"without_the_guest": {"neighbours_ang": "2 N at 1.925, 1 N at 1.945, 1 N at 1.955", "bader_charge_e": 1.68}, "neighbours_ang": "2 N at 2.186, 1 N at 2.228, 1 N at 2.233", "move_off_the_site_ang": 0.05, "bader_charge_e": 1.44, "gap_on_a_mesh_that_misses_the_band_edges_eV": 2.62}}, {"height_ang": -3.71, "segregation_energy_eV": {"r2SCAN": -0.067}, "r2SCAN": {"without_the_guest": {"neighbours_ang": "2 N at 1.944, 2 N at 1.952", "bader_charge_e": 1.67}, "neighbours_ang": "2 N at 2.211, 2 N at 2.240", "move_off_the_site_ang": 0.09, "bader_charge_e": 1.44, "gap_on_a_mesh_that_misses_the_band_edges_eV": 2.69}}, {"height_ang": -4.61, "segregation_energy_eV": {"r2SCAN": 0.021}, "r2SCAN": {"without_the_guest": {"neighbours_ang": "3 N at 1.945, 1 N at 1.955", "bader_charge_e": 1.67}, "neighbours_ang": "2 N at 2.210, 1 N at 2.225, 1 N at 2.241", "move_off_the_site_ang": 0.06, "bader_charge_e": 1.44, "gap_on_a_mesh_that_misses_the_band_edges_eV": 2.64}}, {"height_ang": -6.46, "segregation_energy_eV": {"r2SCAN": -0.01}, "r2SCAN": {"without_the_guest": {"neighbours_ang": "3 N at 1.946, 1 N at 1.953", "bader_charge_e": 1.67}, "neighbours_ang": "2 N at 2.211, 1 N at 2.225, 1 N at 2.242", "move_off_the_site_ang": 0.07, "bader_charge_e": 1.44, "gap_on_a_mesh_that_misses_the_band_edges_eV": 2.67}}, {"height_ang": -7.37, "role": "the reference", "stands_at_eV": 0.0, "r2SCAN": {"without_the_guest": {"neighbours_ang": "3 N at 1.945, 1 N at 1.954", "bader_charge_e": 1.67}, "neighbours_ang": "2 N at 2.211, 1 N at 2.224, 1 N at 2.242", "move_off_the_site_ang": 0.07, "bader_charge_e": 1.44, "gap_on_a_mesh_that_misses_the_band_edges_eV": 2.66}}], "clean_fault_r2SCAN": {"energy_mJ_per_m2": 323, "expansion_along_the_normal_ang": 0.044, "volume_for_each_site_ang3": 11.41}, "perfect_crystal_r2SCAN": {"space_group": "P6_3mc (186)", "unstrained_cell_to_which_the_indices_refer": {"a_ang": 3.184, "b_ang": 3.184, "c_ang": 5.184, "alpha": 90.0, "beta": 90.0, "gamma": 120.0}, "bulk_modulus_at_fixed_shape_and_sites_GPa": 197, "unstrained_gap_eV": 2.37}, "structures_r2SCAN": {"about": "The atoms are those nearest the guest, in Å from it, with z along the fault's normal.", "cell_ang": [[9.551, 0.0, 0.0], [0.0, 10.369, 0.0], [0.0, 0.0, 33.174]], "at_a_height_of_-0.98_ang": ["Ca 0.000 0.000 0.000", "N -1.819 0.506 -1.122", "N 1.819 0.506 -1.122", "N 0.000 -0.238 2.202", "N 0.000 -2.346 0.013", "Ga 0.000 -2.141 1.917", "N 0.000 2.919 -0.077", "Ga -1.647 2.384 -0.999", "Ga 1.646 2.384 -0.999", "Ga 3.200 -0.217 -0.089", "Ga -3.200 -0.217 -0.089", "Ga -1.628 -0.226 -2.839", "Ga 1.628 -0.226 -2.839", "Ga -1.607 0.454 2.846", "Ga 1.607 0.454 2.846", "Ga -1.572 -2.829 -0.920", "Ga 1.572 -2.829 -0.920", "Ga 0.000 3.022 1.884"], "at_the_reference": ["Ca 0.000 0.000 0.000", "N 1.801 0.672 1.092", "N -1.801 0.672 1.092", "N 0.000 0.679 -2.118", "N 0.000 -2.241 0.021", "N 0.000 3.130 0.018", "Ga 0.000 2.559 -1.872", "Ga 1.629 2.553 0.970", "Ga -1.629 2.553 0.970", "Ga 3.197 -0.050 0.049", "Ga -3.198 -0.050 0.049", "Ga 1.597 -0.047 -2.798", "Ga -1.597 -0.047 -2.798", "Ga 0.000 -2.689 -1.819", "Ga 1.628 -0.048 2.821", "Ga -1.629 -0.048 2.821", "Ga 1.590 -2.693 0.944", "Ga -1.590 -2.693 0.944"]}, "run_times": ["r²SCAN relaxation of the perfect crystal, in our DFT code (4 atoms): 12 s on 8 vCPUs (AMD EPYC).", "a search of a boundary's structures on the learned potential PET-MAD (48 atoms): 48 s on 16 vCPUs (AMD EPYC).", "r²SCAN relaxation of a fault, with single points of it and of the perfect crystal, in our DFT code (48 atoms): 442 s on 16 vCPUs (AMD EPYC).", "a search of a guest's sites and forms on the learned potential PET-MAD (288 atoms): 176 s on 16 vCPUs (AMD EPYC).", "r²SCAN runs of the wide cell without a guest, in our DFT code, 2 runs (288 atoms): 45 to 311 s each on 16 vCPUs (AMD EPYC, Intel Xeon).", "r²SCAN relaxation and single point of a guest at one site, in our DFT code, 6 runs (288 atoms): 663 to 945 s each on 16 vCPUs (AMD EPYC, Intel Xeon).", "HSE06 single points on r²SCAN's structures, in our DFT code (288 atoms): 4,484 s on 32 vCPUs (Intel Xeon).", "PBEsol search for the perfect crystal's volume, in our DFT code (4 atoms): 4 s on 8 vCPUs (AMD EPYC).", "PBEsol single points on r²SCAN's structures, in our DFT code, 3 runs (288 atoms): 348 to 559 s each on 16 vCPUs (Intel Xeon)."]}